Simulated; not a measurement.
{"formula": "Au3VTe4", "space_group": "P-43m", "property": "orbital make-up of the electronic states", "method": {"name": "r²SCAN+rVV10, with Löwdin's projections of the states", "program": "our DFT code", "known_error": "In our tests on 61 crystals, our DFT code and VASP agreed within 0.05 eV on a centre and 1 point on a share nine times in ten, but another choice of orbitals often changes a share by 10 to 60% of itself, and typically moves a centre by 0.1 eV, or by 0.3 for an early metal's d and 0.7 for a metal's p."}, "notes": ["Our DFT code projects the states on free atoms' orbitals, made orthogonal by Löwdin's method, and our own script averages over energy, so counts and shares are approximate.", "A shell's centre is the mean energy of the middle 80% of its filled states, over all its element's atoms, and its marks are the means around their 10% and 90% points. Its count includes its share of the bonds, so a formally empty shell has one too.", "Energies are from the valence-band top, and states are counted down to −12 eV, or −17 for V 3d, Te 5s and Te 5p. A shell may have gaps between its marks, so its centre is a mean and needn't be a level. Weight in a distant band can pull a mark far out, and the centre too.", "The shares of the highest filled and the lowest empty state are means over any states that are degenerate with them. Those within 0.3 eV can differ, since a flatter band nearby can outweigh that state.", "The rest of the states lies in shells that aren't named, such as most elements' outer s, or in no orbital, as between the atoms. Most metals' empty p shells aren't projected on, so their neighbours' counts and shares take in part of that weight.", "These states are calculated without spin–orbit coupling, which would split Au 5d and Te 5p.", "The remaining notes are on the crystal's structure and ground state.", "Without spin–orbit coupling, a narrow gap in r²SCAN+rVV10 of a compound of Sb, Te, Hg or Tl can be too wide as well as too narrow."], "values": {"filled_shells": {"Au 5d": {"electrons_per_atom": 9.6, "centre_eV": -4.76, "lower_mark_eV": -5.9, "upper_mark_eV": -2.5}, "V 3d": {"electrons_per_atom": 3.9, "centre_eV": -1.85, "lower_mark_eV": -4.6, "upper_mark_eV": -0.6}, "Te 5s": {"electrons_per_atom": 1.9, "centre_eV": -11.81, "lower_mark_eV": -12.6, "upper_mark_eV": -6.4}, "Te 5p": {"electrons_per_atom": 4.4, "centre_eV": -3.41, "lower_mark_eV": -6.0, "upper_mark_eV": -0.8}}, "shares_within_0.3_eV_of_the_valence_band_top_percent": {"Te 5p": 72, "Au 5d": 21, "V 3d": 1, "the rest": 6}, "shares_within_0.3_eV_of_the_conduction_band_bottom_percent": {"V 3d": 66, "Te 5p": 22, "Au 5d": 5, "Te 5s": 1, "the rest": 6}, "shares_of_the_highest_filled_state_percent": {"Te 5p": 73, "Au 5d": 22, "the rest": 5}, "shares_of_the_lowest_empty_state_percent": {"V 3d": 64, "Te 5p": 24, "Au 5d": 3, "Te 5s": 1, "the rest": 8}}, "structure": {"cell": {"a": 6.176}, "sites": [["Au", "3c", 0, 0.5, 0.5], ["V", "1b", 0.5, 0.5, 0.5], ["Te", "4e", 0.2516, 0.2516, 0.2516]], "relaxed_in": "r²SCAN+rVV10", "starting_structure": "a guess, made by putting other elements into another crystal's structure, and relaxing or resizing it with learned potentials"}, "ground_state": {"method": "r²SCAN+rVV10", "program": "our DFT code", "energy_above_hull_meV_per_atom": 104, "magnetic_order": "none"}, "run_times": {"this_property": ["Our DFT code, r²SCAN+rVV10 single point with density of states (8 atoms, 5×5×5 k-mesh, 9×9×9 k-mesh for the density of states): 15 s on 16 vCPUs (AMD EPYC)."]}}